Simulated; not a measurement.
{"series": "Adsorption of H on F-ended (0001) faces of semiconductors", "what_changes": "the compound", "about": "These values are gathered from the members' own records, and the series may have further members that aren't given here. A pair of members is compared in the methods that have both. The methods disagree on it if two put it in opposite orders, each by more than any stated margin, and it's otherwise too close to tell if one is within that margin. Signs are counted likewise. A percentage is null where the mean size is within the margin. Agreement between methods doesn't show that they're right.", "quantities": [{"quantity": "adsorption energy, in eV", "methods_and_checks": ["Plane-wave PAW DFT, with one adsorbate in a periodic slab's cell. A learned potential proposed the poses, r²SCAN+rVV10 relaxed the best, and the other functionals took its lowest structure, which they relaxed again on metals and left as it was elsewhere, so another form may be lower in them. Each value is for the lowest structure found in which the adsorbate stays whole, counted from the clean slab and the free adsorbate, and is negative for binding. A member that reacted in every start, or in effect in its lowest structure, is missing. Reactions weren't searched for and no barrier was calculated, so a member with no remark on a lower product may be only metastable too. Members can also differ in their cell, as each one's coverage shows, and unlike surfaces in their slab's thickness and in how fully they're ended."], "members": [{"member": "AlN(0001), with three F for every four top Al atoms", "note": "1.0 per nm²; H bonded to the surface's N at 1.03 Å, with 1 Al–N and 1 Al–F bonds of the slab opened; its class is unchecked against measurements", "r²SCAN+rVV10": -0.84, "rev-vdW-DF2": -0.94, "RPBE-D3": -0.9, "HSE06-D3": -0.68, "ωB97M-V": -0.53}, {"member": "GaN(0001), with three F for every four top Ga atoms", "note": "1.0 per nm²; H bonded to the surface's N at 1.03 Å, with 1 Ga–N bond of the slab opened; its class is unchecked against measurements; its own record has a doubt", "r²SCAN+rVV10": -1.74, "rev-vdW-DF2": -1.89, "RPBE-D3": -1.71, "HSE06-D3": -1.47, "ωB97M-V": -1.63}, {"member": "fluorinated wurtzite ZnO(0001), with 5.6 bridging F per nm²", "note": "0.9 per nm²; H bonded to the surface's F at 1.14 Å, with 4 Zn–F bonds of the slab opened; on a denser k-mesh than usual; this state may have a partly filled band, so its energy may depend more than usual on the coverage; its class is unchecked against measurements; its own record has a doubt", "r²SCAN+rVV10": -2.14, "rev-vdW-DF2": -2.48, "RPBE-D3": -2.3}], "agreement": {"margin": 0.05, "all methods": {"on_each_member's_sign": {"agree": 3, "disagree": 0}, "on_each_pair's_order": {"agree": 3, "disagree": 0}}, "rev-vdW-DF2 against r²SCAN+rVV10": {"on_each_member's_sign": {"agree": 3, "disagree": 0}, "on_each_pair's_order": {"agree": 3, "disagree": 0}, "mean_difference": -0.197, "mean_absolute_difference_as_percent_of_the_mean_size": 12.5, "mean_absolute_difference_in_changes_between_members_as_percent_of_their_mean_size": 18.5}, "RPBE-D3 against r²SCAN+rVV10": {"on_each_member's_sign": {"agree": 3, "disagree": 0}, "on_each_pair's_order": {"agree": 3, "disagree": 0}, "mean_difference": -0.0633, "mean_absolute_difference_as_percent_of_the_mean_size": 5.3, "mean_absolute_difference_in_changes_between_members_as_percent_of_their_mean_size": 14.6}, "HSE06-D3 against r²SCAN+rVV10": {"on_each_member's_sign": {"agree": 2, "disagree": 0}, "on_each_pair's_order": {"agree": 1, "disagree": 0}, "mean_difference": 0.215, "mean_absolute_difference_as_percent_of_the_mean_size": 16.7, "mean_absolute_difference_in_changes_between_members_as_percent_of_their_mean_size": 12.2}, "ωB97M-V against r²SCAN+rVV10": {"on_each_member's_sign": {"agree": 2, "disagree": 0}, "on_each_pair's_order": {"agree": 1, "disagree": 0}, "mean_difference": 0.21, "mean_absolute_difference_as_percent_of_the_mean_size": 16.3, "mean_absolute_difference_in_changes_between_members_as_percent_of_their_mean_size": 22.2}}}]}